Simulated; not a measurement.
{"material": "Pm-3m YPt₃(110) on Pnma La₂TiO₅(100)", "family": "metals on semiconductors and insulators", "design": {"substrate": "La2TiO5", "film": "YPt3", "fit": 1}, "method": "One abrupt interface between two stoichiometric slabs in vacuum, at 0 K, with the film strained to the substrate. Indices are on the axes of each space group's standard setting. Each crystal was relaxed beforehand in r²SCAN+rVV10 in VASP. The learned potential PET-MAD ranked its faces and endings, and with D3 chose the arrangement, and but for magnetic metals and some other magnets set the film's thinning and inner displacements and each slab's far face, which DFT holds as they are. r²SCAN+rVV10 in our DFT code (PAW, 480 eV, dipole correction) relaxed up to 6 Å on each side of the interface, and the same atoms of each slab alone, for up to three pairs of endings. The values are those of the pair with the highest work of separation less the cost of its two cuts, which is the potential's less what the bare slabs gain in DFT. Band edges are those of the unstrained bulk crystals in HSE06, plus any spin–orbit shift from r²SCAN in VASP, lined up by the atoms' potentials in each slab's middle, and followed to the interface along any field there.", "check_against_measurements": {"summary": "The barriers were compared with published measurements on 249 pairs, whatever face was measured and with a pair's two barriers related by its measured gap, and were 0.45 eV off for electrons and 0.53 for holes (root mean square), with the largest misses on wide gaps. Their differences between two substrates under one metal beat predicting none, though for electrons only narrowly without the gaps of over 5 eV, but those between two metals on one substrate didn't: they were 0.44 eV off against 0.38, though 70% of those measured at 0.2 eV or more had the right sign. The works were compared with those of 62 pairs, mostly from liquid drops on ceramics or glass and then raised by 28% (the median by which the solid metals' calculated surface energies exceed their liquids' measured surface tensions), and were 0.76 J/m² too high on average, most of all on nitrides, SiC and diamond, and their differences were worse than predicting none (1.04 against 0.54 J/m²). The dipole is unchecked. Where two metals' barriers were calculated to differ by 0.65 eV or more, the measured difference was typically a third of that, so a ranking of metals is the calculation's, and may not hold in real contacts. The 25 electron barriers that were calculated at 0.6 eV or less, with 1.5 eV or more for holes, were 0.5 eV too low on average. About a fifth of the library was added after this comparison: most of its magnets, ordered alloys and semimetals, every crystal of over 24 atoms, and those with Pr, Nd or a noble gas. Eleven electron barriers with those metals, seven of them Cr's, were then 0.77 eV off, or 0.43 without Cr on BN, which was 2.2 eV too low. Three more were stopped unfinished.", "properties": {"electron barrier": {"bar": "missed, with an error in a change of substrate of 0.63 eV, against a bar of 0.40 and 1.31 for predicting no change", "least_change_taken_as_resolved": "0.65 eV"}, "hole barrier": {"bar": "missed, with an error in a change of substrate of 0.80 eV, against a bar of 0.40 and 1.71 for predicting no change", "least_change_taken_as_resolved": "0.8 eV"}}, "failed": {"a barrier's change between two metals on one substrate": "an error of 0.44 eV, against a bar of 0.40 and 0.38 for predicting no change", "work of separation": "an error in a change of 1.04 J/m², against a bar of 0.45 and 0.54 for predicting no change"}}, "known_limit": "Against measurements of liquid metals on crystals with a gap, this method's works of separation did worse than predicting no change. They are those of ideal, clean faces, and can be many times the measured ones, above all on diamond, SiC and nitrides.", "warnings": ["Only those faces of La₂TiO₅ that have small cells were tried, so it may have one of lower energy.", "Nothing tests how far the two crystals would react in time, or whether this interface could be grown. Other faces, endings or oxygen contents can give very different values."], "caution": "Some of these results are doubtful; see the notes after them.", "substrate": {"formula": "La2TiO5", "space_group": "Pnma", "lattice_lengths_A": [10.996, 3.919, 11.378], "face": "(100)", "cells_in_the_ending": 1, "outer_planes_before_relaxing": "O, O at 0.5 Å, La at 1.1 Å, La at 1.6 Å (the cut goes through a plane of O₂, and leaves it partly filled, with O)", "on_the_relaxed_bare_face": "each element's outermost atom lies at a depth of 0.0 Å for O, 0.7 Å for La and 1.4 Å for Ti", "hse06_gap_eV": 5.09, "r2scan_rvv10_gap_without_spin_orbit_coupling_eV": 3.82, "spin_orbit_coupling_included": true, "bare_ionisation_energy_eV": 6.49, "bare_electron_affinity_eV": 1.39}, "film": {"formula": "YPt3", "space_group": "Pm-3m", "lattice_lengths_A": [4.088, 4.088, 4.088], "face": "(110)", "cells_in_the_ending": 1, "outer_planes_before_relaxing": "YPt, Pt₂ at 1.4 Å, YPt at 2.9 Å", "on_the_relaxed_bare_face": "each element's outermost atom lies at a depth of 0.0 Å for Y and 0.3 Å for Pt", "note": "The lattice lengths are the unstrained crystal's, and the bare levels the strained film's.", "bare_work_function_eV": 2.98}, "fit": "2 cells of YPt₃(110) on 1 of La₂TiO₅(100), with [001] along [010], in 44.6 Å² and 96 atoms; the film is strained by −1.6% and −4.1% in the plane and +3.3% along its normal", "values": {"electron_barrier_eV": 1.38, "hole_barrier_eV": 3.72, "work_of_separation_J_per_m2": 2.23, "shortest_distance_across_A": 2.36, "interface_dipole_eV": 0.2}, "standard_errors": {}, "definitions": {"electron_barrier_eV": "The substrate's conduction edge less the Fermi level.", "hole_barrier_eV": "The Fermi level less the substrate's valence edge.", "work_of_separation_J_per_m2": "The energy to part the interface into two relaxed slabs, with the film still strained.", "shortest_distance_across_A": "The shortest distance between an atom of the substrate and one of the film.", "interface_dipole_eV": "How far joining raises the film's levels against the substrate's, from where a common vacuum level puts them."}, "search": ["the learned potential PET-MAD, with D3's dispersion, relaxed 32 placings of 3 pairs of endings, and has a work of separation of 2.49 J/m² for this one", "La₂TiO₅ ends, before relaxing and in one cell of its face, in O, O at 0.5 Å, La at 1.1 Å, La at 1.6 Å (the cut goes through a plane of O₂, and leaves it partly filled, with O)", "YPt₃ ends, before relaxing and in one cell of its face, in YPt, Pt₂ at 1.4 Å, YPt at 2.9 Å"], "other_endings": ["in the same DFT with YPt₃ ending in Pt, YPt at 1.4 Å, Pt₂ at 2.9 Å (the cut goes through a plane of Pt₂, and leaves it partly filled, with Pt), which ranks 0.08 J/m² behind: electron barrier 1.87 eV, hole barrier 3.22 eV, dipole +0.98 eV and work of separation 2.13 J/m², with a bare work function of 4.24 eV for YPt₃ and Y–O nearest across (its joined cell's furthest atom, of Pt, moved 2.20 Å; less sure, for a rearranged joined cell and a rearranged bare slab)", "in the same DFT with YPt₃ ending in Pt₂, YPt at 1.4 Å, Pt₂ at 2.9 Å, which ranks 0.27 J/m² behind: electron barrier 2.35 eV, hole barrier 2.74 eV, dipole +1.32 eV and work of separation 1.95 J/m², with a bare work function of 5.06 eV for YPt₃ and Pt–O nearest across (its joined cell's furthest atom, of O, moved 2.26 Å; less sure, for a rearranged joined cell and a rearranged bare slab)"], "bonding": "shortest distance across 2.36 Å (Y–O, the film's atom first); contacts within 1.17 times their covalent radii and 0.7 Å of both atoms' shortest: Y–O 9.0 per nm² at 2.36–2.37 Å, Pt–La 11.2 per nm² at 3.06–3.67 Å", "structure": {"cell_A": [[3.919, 0.0, 0.0], [0.0, 11.378, 0.0], [0.0, 0.0, 46.08]], "symbols": "O O La La Ti O O O O O O Ti La La O O O O La La Ti O O O O O O Ti La La O O O O La La Ti O O O O O O Ti La La O O O O La La Ti O O O O O O Ti La La O O Pt Pt Y Pt Pt Pt Y Pt Pt Pt Y Pt Pt Pt Y Pt Pt Pt Y Pt Pt Pt Y Pt Pt Pt Y Pt Pt Pt Y Pt", "substrate_atoms": 64, "positions_from_the_learned_potential_A": [[2.15, 6.86, 6.61], [1.03, 2.66, 6.61], [1.01, 8.63, 7.31], [1.02, 4.95, 7.46], [1.01, 1.66, 8.03], [2.92, 8.74, 8.61], [1.0, 11.03, 8.23], [2.96, 1.52, 8.61], [0.92, 7.02, 9.07], [2.93, 5.19, 8.86], [1.0, 3.17, 9.17], [2.89, 6.99, 9.45], [2.95, 10.84, 9.86], [2.95, 3.27, 10.46], [2.91, 7.2, 11.19], [0.99, 10.2, 11.32], [2.94, 1.16, 11.58], [0.98, 3.76, 11.89], [0.98, 8.13, 12.54], [0.98, 0.7, 12.98], [0.98, 4.23, 13.61], [2.94, 8.29, 13.89], [0.98, 6.08, 13.98], [2.94, 4.27, 14.1], [0.98, 9.96, 14.37], [2.94, 0.39, 14.49], [0.98, 2.6, 14.57], [2.94, 9.92, 14.86], [2.94, 6.38, 15.49], [2.94, 2.44, 15.93], [2.94, 9.44, 16.57], [0.98, 6.85, 16.89], [2.94, 4.53, 17.07], [0.98, 1.93, 17.39], [0.98, 8.94, 18.04], [0.98, 4.99, 18.48], [0.98, 1.46, 19.11], [2.94, 8.77, 19.39], [0.98, 10.99, 19.48], [2.94, 1.42, 19.6], [0.98, 7.11, 19.87], [2.94, 5.3, 19.99], [0.98, 3.09, 20.07], [2.94, 7.14, 20.35], [2.94, 10.68, 20.99], [2.94, 3.25, 21.43], [2.94, 7.62, 22.07], [0.98, 10.19, 22.41], [2.94, 1.16, 22.51], [0.97, 3.58, 23.01], [0.99, 8.1, 23.55], [0.98, 0.79, 23.87], [0.89, 4.18, 24.71], [2.94, 8.25, 24.93], [0.99, 6.05, 25.3], [2.96, 4.32, 24.94], [0.98, 9.99, 25.3], [2.94, 0.41, 25.3], [0.98, 2.59, 25.73], [2.96, 9.97, 25.73], [2.94, 6.36, 26.6], [2.94, 2.1, 27.03], [2.95, 9.82, 27.48], [2.95, 4.33, 27.78], [2.95, 2.93, 39.47], [2.95, 11.36, 39.47], [0.99, 1.46, 38.15], [0.99, 4.3, 38.06], [2.95, 0.04, 36.58], [2.95, 2.87, 36.58], [0.99, 4.3, 35.11], [0.99, 1.46, 35.1], [2.95, 2.88, 33.63], [2.95, 0.01, 33.61], [0.99, 1.44, 32.17], [0.99, 4.3, 32.09], [2.95, 11.35, 30.51], [2.95, 2.88, 30.65], [0.99, 4.34, 29.06], [0.99, 1.44, 29.3], [2.95, 8.62, 39.47], [2.95, 5.67, 39.47], [0.99, 7.15, 38.15], [0.99, 9.99, 38.06], [2.95, 5.73, 36.58], [2.95, 8.56, 36.58], [0.99, 9.99, 35.11], [0.99, 7.15, 35.1], [2.95, 8.59, 33.62], [2.95, 5.72, 33.63], [0.99, 7.17, 32.17], [0.99, 9.99, 32.02], [2.95, 5.75, 30.65], [2.95, 8.6, 30.54], [0.99, 9.93, 28.76], [0.99, 7.13, 29.26]], "relaxed_positions_A": [[2.15, 6.86, 6.61], [1.03, 2.66, 6.61], [1.01, 8.63, 7.31], [1.02, 4.95, 7.46], [1.01, 1.66, 8.03], [2.92, 8.74, 8.61], [1.0, 11.03, 8.23], [2.96, 1.52, 8.61], [0.92, 7.02, 9.07], [2.93, 5.19, 8.86], [1.0, 3.17, 9.17], [2.89, 6.99, 9.45], [2.95, 10.84, 9.86], [2.95, 3.27, 10.46], [2.91, 7.2, 11.19], [0.99, 10.2, 11.32], [2.94, 1.16, 11.58], [0.98, 3.76, 11.89], [0.98, 8.13, 12.54], [0.98, 0.7, 12.98], [0.98, 4.23, 13.61], [2.94, 8.29, 13.89], [0.98, 6.08, 13.98], [2.94, 4.27, 14.1], [0.98, 9.96, 14.37], [2.94, 0.39, 14.49], [0.98, 2.6, 14.57], [2.94, 9.92, 14.86], [2.94, 6.38, 15.49], [2.94, 2.44, 15.93], [2.94, 9.44, 16.57], [0.98, 6.85, 16.89], [2.94, 4.53, 17.07], [0.98, 1.93, 17.39], [0.98, 8.94, 18.04], [0.98, 4.99, 18.48], [0.98, 1.46, 19.11], [2.94, 8.77, 19.39], [0.98, 10.99, 19.48], [2.94, 1.42, 19.6], [0.98, 7.11, 19.87], [2.94, 5.3, 19.99], [0.98, 3.09, 20.07], [2.94, 7.14, 20.35], [2.94, 10.68, 20.99], [2.94, 3.25, 21.43], [2.94, 7.62, 22.07], [0.98, 10.2, 22.41], [2.94, 1.15, 22.48], [0.97, 3.52, 22.99], [0.98, 8.13, 23.56], [0.98, 0.82, 23.86], [0.9, 4.18, 24.69], [2.94, 8.26, 24.92], [0.99, 6.06, 25.31], [2.96, 4.34, 24.85], [0.98, 10.0, 25.3], [2.94, 0.43, 25.27], [0.98, 2.62, 25.74], [2.94, 9.99, 25.71], [2.94, 6.38, 26.6], [2.94, 2.09, 27.05], [2.95, 9.87, 27.47], [2.95, 4.33, 27.72], [2.95, 2.94, 39.46], [2.95, 11.37, 39.45], [0.99, 1.46, 38.14], [0.99, 4.31, 38.04], [2.95, 0.05, 36.56], [2.95, 2.88, 36.56], [0.99, 4.31, 35.09], [0.99, 1.46, 35.09], [2.95, 2.88, 33.61], [2.95, 0.02, 33.6], [0.99, 1.44, 32.16], [0.99, 4.31, 32.07], [2.95, 11.37, 30.47], [2.95, 2.89, 30.63], [0.99, 4.35, 29.05], [0.99, 1.46, 29.31], [2.95, 8.63, 39.46], [2.95, 5.68, 39.45], [0.99, 7.15, 38.14], [0.99, 10.0, 38.04], [2.95, 5.74, 36.56], [2.95, 8.56, 36.56], [0.99, 10.0, 35.09], [0.99, 7.15, 35.09], [2.95, 8.59, 33.6], [2.95, 5.73, 33.61], [0.99, 7.18, 32.15], [0.99, 10.0, 31.99], [2.95, 5.76, 30.64], [2.95, 8.6, 30.5], [0.99, 9.95, 28.77], [0.99, 7.15, 29.26]], "largest_force_eV_per_A": 0.015}, "notes_on_the_results": {"warnings": ["La₂TiO₅'s bare levels, and so the dipole, are those of its partly filled plane, and may be far from a real surface's. So may the line-up, where the crystals hardly bond.", "Alone, the slab of La₂TiO₅ has rearranged, moving an atom of O by 1.7 Å. Its bare levels are that slab's, and the work is measured against it."]}, "run_times": ["structure search with the learned potential PET-MAD and D3 (96 atoms): 302 s on 16 vCPUs (AMD EPYC).", "r²SCAN+rVV10 potentials and edges of a bulk crystal in our DFT code (32 atoms): 9 s on 16 vCPUs (AMD EPYC).", "HSE06 band edges of a bulk crystal in our DFT code (32 atoms): 17 s on 60 vCPUs (AMD EPYC).", "r²SCAN+rVV10 relaxation of a slab in our DFT code, 7 runs (32 to 96 atoms): 33 to 531 s each on 16 vCPUs (AMD EPYC, Intel Xeon).", "r²SCAN+rVV10 single point of a slab in our DFT code, 7 runs (32 to 96 atoms): 56 to 561 s each on 16 vCPUs (AMD EPYC, Intel Xeon)."]}